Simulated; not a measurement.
{"property": "nucleation of a metal on a surface: a small cluster", "metal": "Ru", "atoms": 2, "substrate": "Mo(110), with half a layer of O in threefold hollows (2×1)", "series": ["Ru clusters on Mo(110), with half a layer of O in threefold hollows (2×1), by the number of atoms", "Clusters of 2 atoms on Mo(110), with half a layer of O in threefold hollows (2×1), by the metal", "Clusters of 2 Ru atoms, by the substrate"], "slab": "The slab was cut from the bulk crystal, with 4 atomic layers. The lowest 2 are held at the bulk's places. Its cell has 72 atoms. The pattern of O is borrowed from W(110).", "method": "Plane-wave PAW DFT, with a dipole correction, a 3×3 k-mesh and 0.15 eV of Gaussian smearing, from which the energies are extrapolated to none. r²SCAN+rVV10 (cutoff 570 eV) chose the structures. RPBE (510 eV) and PBEsol (510 eV) relaxed those again wherever they give a value, with no wider search. All are on r²SCAN+rVV10's lattice. In the DFT code each final energy had a search for lower electronic states with collinear spins, which doesn't try every magnetic order. There is no spin–orbit, zero-point or thermal term, and no vibrations were calculated. The free atom is in each method's lowest state, which needn't be the real atom's.", "search": "The learned potentials PET-MAD-S v1.6.0 and PET-OMat-S v1.0.0 (with D3) and a third one relaxed 486 random, grown and altered starts, some of them as deep as the lone adatom, and any that split or came within 4.3 Å of its periodic image was dropped. r²SCAN+rVV10 at 450 eV on a 2×2 k-mesh shifted off Γ began to relax 14 of their low structures, and went on with 1, of which 1 had the full settings. A potential also chose some of the relaxations' steps, but every structure here ends on DFT's own forces (at most 0.06 eV/Å, or 0.08 in the other relaxed methods). The lone adatom was relaxed from a structure that another search had found. In RPBE the lone adatom is a lower one, at another site or spin than the one that is printed, from a separate search for its diffusion in the same cell. The clusters had no such search, so that is left out of the agreement on the binding's sign.", "definitions": "On the learned potentials most of this metal's clusters break bonds of this surface, so flat and heaped ones aren't compared. The energies are of the lowest structure that was met by relaxing clusters onto the surface, and include any reaction, so the binding against free atoms is only a lower bound. A positive binding is a gain.", "known_errors": "This method missed our own marks against measurements. In r²SCAN+rVV10, dimers' binding on metals had a median error of 47% (0.09 eV; always guessing the measured median gives 34%), too strong in 6 of 14, with the right sign in 10 of 11 changes over 0.1 eV. Lone atoms' binding, nearly all on metals, had a median error of 26% (0.53 eV; always guessing the measured median gives 15%), too strong in 21 of 26, with the right sign in 48 of 62 changes over 0.1 eV. Whether the flat cluster of six is the lower gave the observed wetting in 50 of 59 pairs, and wrongly said 'wets' in 9 and 'does not wet' in 0, while guessing that metals alone are wetted gets 50. No nitride, silica or passivated face was among these. A search of twice the effort from another seed, on 5 random pairs of this sort, ended over 0.1 eV lower for 3 of 10 structures and as much higher for 1 (by at most 0.6 eV, or 4% of that one's binding against free atoms).", "doubts": ["Some of these results are doubtful; see the notes after them."], "energies_eV": {"binding per atom, against lone adatoms": {"r²SCAN+rVV10": 0.25, "RPBE": 0.05, "PBEsol": 0.22}, "energy per atom over the bulk metal": {"r²SCAN+rVV10": 1.35, "RPBE": 1.19, "PBEsol": 1.36}, "binding per atom, against free atoms": {"r²SCAN+rVV10": 5.32, "RPBE": 4.78, "PBEsol": 6.4}}, "agreement_on_the_sign": {"binding per atom, against lone adatoms": "all 2 methods agree"}, "structures_in_r²SCAN+rVV10": {"surface_cell_ang": [[10.89, 0.0], [-3.63, 10.27]], "lowest": {"shape": "a line", "distances_between_neighbours_ang": [2.87], "each_atom's_nearest_in_the_slab_ang": ["Mo 2.32, Mo 2.41", "Mo 2.32, Mo 2.41"], "heights_over_the_clean_slab's_highest_atom_but_H_ang": [0.65, 0.65], "slab_bonds_parted": {"Mo–O": 4}, "largest_move_of_a_slab_atom_but_H_ang": 1.19, "bader_charge_e": -0.77, "atoms'_Hirshfeld_moments_muB": [0.0, 0.0], "moment_of_the_cell_muB": 0.0, "work_function_eV": 4.53, "binding_within_the_cluster_lifted_off_and_frozen_eV": 1.53, "binding_of_that_frozen_cluster_to_the_slab_eV": 9.11, "distance_to_its_periodic_image_ang": 8.0, "atoms_from_its_middle_ang": ["Ru -0.42 1.37 0.00", "Ru 0.42 -1.37 0.00"], "nearest_slab_atoms_ang": ["Mo 0.43 2.65 -1.73", "Mo -0.43 -2.66 -1.74", "Mo 1.34 0.06 -1.71", "Mo -1.34 -0.06 -1.71", "Mo -2.21 2.47 -1.74", "Mo 2.22 -2.48 -1.74", "O 1.92 3.52 -0.64", "O -1.91 -3.52 -0.64", "O -2.82 -0.94 -0.63", "O -3.69 1.67 -0.61", "O 2.83 0.94 -0.63", "O 3.69 -1.68 -0.61"]}}, "lone_adatom": {"binding_against_the_free_atom_eV": {"r²SCAN+rVV10": 5.08, "RPBE": 4.74, "PBEsol": 6.18}, "in_r²SCAN+rVV10": {"each_atom's_nearest_in_the_slab_ang": ["Mo 2.32, Mo 2.36"], "heights_over_the_clean_slab's_highest_atom_but_H_ang": [0.63], "slab_bonds_parted": {"Mo–O": 2}, "largest_move_of_a_slab_atom_but_H_ang": 2.56, "bader_charge_e": -0.44, "atoms'_Hirshfeld_moments_muB": [0.0], "moment_of_the_cell_muB": 0.0, "work_function_eV": 4.78}}, "free_atom's_unpaired_electrons": {"r²SCAN+rVV10": 4.0, "RPBE": 4.0, "PBEsol": 4.0}, "bulk_metal_cohesive_energy_eV": {"r²SCAN+rVV10": 6.67, "RPBE": 5.98, "PBEsol": 7.77}, "clean_slab_in_r²SCAN+rVV10": {"work_function_eV": 5.16}, "notes_on_the_results": {"doubts": ["Under the lone adatom, a slab atom over 4.5 Å away moved by 2.6 Å, so its energy may include a change of the surface itself.", "Under the lowest cluster, a slab atom over 4.5 Å away moved by 1.1 Å, so its energy may include a change of the surface itself.", "On the learned potentials, bonds of the slab parted under 94% of the clusters of four that were let down on it. Such structures are many, so a lower one may well have been missed, for the lone adatom too."]}, "run_times": ["relaxations with a learned potential, and not DFT, 3 runs (73 to 74 atoms): 7 to 15 s each on one shared H100.", "search for a cluster's structures on the learned potential PET-MAD-S v1.6.0, 2 runs (73 to 74 atoms): 243 to 433 s each on 8 vCPUs (AMD EPYC, Intel Xeon).", "search for a cluster's structures on the learned potential PET-OMat-S v1.0.0, 2 runs (73 to 74 atoms): 434 to 913 s each on 8 vCPUs (Intel Xeon).", "r²SCAN+rVV10 points of a first look at a cluster, in the DFT code, 8 runs (73 to 74 atoms): 270 to 501 s each on 8 vCPUs (AMD EPYC, Intel Xeon).", "r²SCAN+rVV10 points of a first look at a cluster (first steps chosen on PET-MAD-S v1.6.0, corrected to them), in the DFT code, 3 runs (73 to 74 atoms): 264 to 319 s each on 8 vCPUs (AMD EPYC).", "r²SCAN+rVV10 points of a first look at a cluster (first steps chosen on PET-OMat-S v1.0.0, corrected to them), in the DFT code, 2 runs (73 to 74 atoms): 320 to 369 s each on 8 vCPUs (AMD EPYC).", "r²SCAN+rVV10 points that relax a cluster, with the search for lower states (first steps chosen on PET-MAD-S v1.6.0, corrected to them), in the DFT code, 2 runs (73 to 74 atoms): 958 to 1,268 s each on 16 vCPUs (AMD EPYC, Intel Xeon).", "search for a cluster's structures at the lone adatom's depth, on the learned potential PET-MAD-S v1.6.0, 2 runs (74 atoms): 76 to 119 s each on 16 vCPUs (AMD EPYC).", "search for a cluster's structures at the lone adatom's depth, on the learned potential PET-OMat-S v1.0.0, 2 runs (74 atoms): 154 to 175 s each on 16 vCPUs (AMD EPYC).", "r²SCAN+rVV10 points of a first look at a cluster (first steps chosen on PET-MAD-S v1.6.0, corrected to them), in the DFT code, 4 runs (74 atoms): 23 to 31 s each on one H100.", "r²SCAN+rVV10 points of a first look at a cluster (first steps chosen on PET-OMat-S v1.0.0, corrected to them), in the DFT code, 2 runs (74 atoms): 19 to 36 s each on one H100.", "RPBE points that relax a cluster, with the search for lower states (first steps chosen on PET-MAD-S v1.6.0, corrected to them), in the DFT code, 2 runs (73 to 74 atoms): 328 to 1,375 s each on 16 vCPUs (AMD EPYC, Intel Xeon).", "PBEsol points that relax a cluster, with the search for lower states (first steps chosen on PET-MAD-S v1.6.0, corrected to them), in the DFT code, 2 runs (73 to 74 atoms): 336 to 1,334 s each on 16 vCPUs (AMD EPYC, Intel Xeon).", "r²SCAN+rVV10 single points of a cluster lifted off its slab, with the search for lower states, in the DFT code (2 atoms): 495 s on 8 vCPUs (AMD EPYC).", "r²SCAN+rVV10 relaxation of a clean slab (72 atoms): 692 s on 16 vCPUs (AMD EPYC).", "test of whether clusters break a slab's bonds, on the learned potential PET-MAD-S v1.6.0 (76 atoms): 129 s on 4 vCPUs (Intel Xeon).", "test of whether clusters break a slab's bonds, on the learned potential PET-OMat-S v1.0.0 (76 atoms): 168 s on 4 vCPUs (Intel Xeon).", "drawing of a cluster's random starts, 5 runs (73 to 75 atoms): 1 to 2 s each on 4 vCPUs (Intel Xeon).", "r²SCAN+rVV10 points that relax a cluster (first steps chosen on PET-OMat-S v1.0.0, corrected to them), in the DFT code (73 atoms): 433 s on 8 vCPUs (AMD EPYC).", "RPBE relaxation of a clean slab, 2 runs (72 atoms): 84 to 401 s each on 16 vCPUs (AMD EPYC).", "PBEsol relaxation of a clean slab, 2 runs (72 atoms): 57 to 295 s each on 16 vCPUs (AMD EPYC).", "r²SCAN+rVV10 points that relax a cluster, with the search for lower states, in the DFT code (73 atoms): 58 s on one H100.", "RPBE points that relax a cluster, with the search for lower states, in the DFT code (73 atoms): 36 s on one H100.", "PBEsol points that relax a cluster, with the search for lower states, in the DFT code (73 atoms): 36 s on one H100.", "r²SCAN+rVV10 single point of a clean slab, with the search for lower states, in the DFT code (72 atoms): 1,004 s on 16 vCPUs (Intel Xeon).", "r²SCAN+rVV10 states of a free atom in the DFT code (1 atoms): 60 s on 8 vCPUs (AMD EPYC).", "r²SCAN+rVV10 relaxation of a bulk metal in the DFT code (2 atoms): 21 s on 8 vCPUs (AMD EPYC).", "RPBE single point of a clean slab, with the search for lower states, in the DFT code (72 atoms): 368 s on 16 vCPUs (AMD EPYC).", "RPBE states of a free atom in the DFT code (1 atoms): 18 s on 8 vCPUs (AMD EPYC).", "RPBE relaxation of a bulk metal in the DFT code (2 atoms): 10 s on 8 vCPUs (AMD EPYC).", "PBEsol single point of a clean slab, with the search for lower states, in the DFT code (72 atoms): 280 s on 16 vCPUs (AMD EPYC).", "PBEsol states of a free atom in the DFT code (1 atoms): 14 s on 8 vCPUs (AMD EPYC).", "PBEsol relaxation of a bulk metal in the DFT code (2 atoms): 10 s on 8 vCPUs (AMD EPYC)."]}